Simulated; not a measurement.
{"formula": "BaPt2Si2", "space_group": "C2/m", "property": "plasma frequency and Fermi velocity", "method": {"name": "r²SCAN", "program": "The DFT code and BoltzTraP2 26.3.1", "known_error": "In our tests on 28 metals, its plasma frequencies missed the measured ones by 13% in the median and were mostly too high, most of all in the magnets Fe and FeSn, at 1.7 and 2.6 times the measured."}, "notes": ["BoltzTraP2 interpolated the bands from 498 irreducible k-points. The sums over the Fermi surface are at 300 K, without spin–orbit coupling. The plasma frequency is Drude's, unscreened. All electrons are taken to have one mean free path λ, which isn't calculated. Correlations that make electrons heavier are left out."], "caution": "The crystal's structure or ground state is in some doubt; see the notes after the results.", "structure": {"cell": {"a": 5.589, "b": 6.927, "c": 6.262, "beta": 112.12}, "sites": [["Ba", "2a", 0, 0, 0], ["Pt", "4h", 0, 0.2081, 0.5], ["Si", "4i", 0.3728, 0, 0.6477]], "relaxed_in": "r²SCAN", "starting_structure": "a guess, made by putting other elements into a known structure and scaling its cell"}, "values": {"plasma_frequency_eV": 3.29, "rms_fermi_velocity_1e5_m_per_s": 5.81, "resistivity_times_mean_free_path_1e-16_ohm_m2": 27.2, "lowest_plasma_frequency_eV": 3.11, "highest_plasma_frequency_eV": 3.56, "resistivity_times_mean_free_path_along_best_axis_1e-16_ohm_m2": 25.7, "resistivity_times_mean_free_path_along_worst_axis_1e-16_ohm_m2": 28.4}, "ground_state": {"method": "r²SCAN", "program": "dft", "energy_above_hull_meV_per_atom": 101, "magnetic_order": "none"}, "notes_on_the_results": {"notes": ["The plasma frequency is 3.56 eV at 14° from the normal to the ab plane, 3.18 at 14° from a and 3.11 along b, with a root mean square of 3.29. On their own k-mesh, these sums have 0.28 states per eV and atom at the Fermi level.", "The resistivity times λ is 25.7 × 10⁻¹⁶ Ω m² at 15° from the normal to the ab plane, 27.6 at 15° from a and 28.4 along b, with a harmonic mean of 27.2.", "The remaining notes are on the crystal's structure and ground state.", "The crystal's relaxation moved far from the starting structure.", "The crystal lies 101 meV per atom above another structure of this formula, one built by analogy with a form of BaRu₂Ge₂, in space group C2/c."]}, "run_times": {"this_property": ["r²SCAN single point with band energies (5 atoms, 384 k-points, bands at 196 k-points): 68 s on 4 vCPUs (Intel Xeon).", "r²SCAN single point with band energies, 2 runs (5 atoms, 384 k-points): 7 s (bands at 320 k-points) and 11 s (bands at 498 k-points) on 16 vCPUs.", "BoltzTraP2, band interpolation and Boltzmann transport, 2 runs (5 atoms, 4 bands): 6 s (196 irreducible k-points) and 6 s (498 irreducible k-points) on 4 vCPUs (AMD EPYC).", "Together these used 10 vCPU-minutes."]}}